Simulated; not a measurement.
{"formula": "Zr12AlSn3", "space_group": "P4/mmm", "property": "Bader charges", "method": {"name": "r²SCAN, with Bader's analysis of the density", "program": "our DFT code", "known_error": "In our tests on over 100 crystals, our DFT code's and VASP's mean charges of an element differed by 0.01 e in the median, and by about 0.3 e at most, in perchlorates, where our DFT code's match a calculation with all the electrons."}, "notes": ["Sites are numbered by element in the order of the structure's list, and are given only where an element's atoms differ by 0.05 e or more.", "A Bader charge is not an oxidation state: in a salt it's usually smaller, and in an alloy it also counts how the atoms share the space.", "Our own script averages the atoms' charges, and gives any maximum of the density on a bond between two like atoms of a non-metal or metalloid to those atoms.", "Electrons between the atoms, as in an electride, count as an atom's unless the density has a maximum there.", "The values leave out spin–orbit coupling."], "structure": {"cell": {"a": 4.435, "c": 17.873}, "sites": [["Zr", "1a", 0, 0, 0], ["Zr", "1b", 0, 0, 0.5], ["Zr", "2g", 0, 0, 0.2463], ["Zr", "4i", 0, 0.5, 0.1202], ["Zr", "4i", 0, 0.5, 0.373], ["Al", "1c", 0.5, 0.5, 0], ["Sn", "1d", 0.5, 0.5, 0.5], ["Sn", "2h", 0.5, 0.5, 0.2483]], "relaxed_in": "r²SCAN", "starting_structure": "a guess, made by putting other elements into another crystal's structure, and relaxing or resizing it with learned potentials"}, "values": {"mean_charges_e": {"Zr": 0.53, "Al": -1.27, "Sn": -1.69}, "charges_of_unlike_sites_e": {"Zr1": 0.4, "Zr2": 0.59, "Zr3": 0.58, "Zr4": 0.48, "Zr5": 0.57}, "mean_basin_volumes_Å3": {"Zr": 19.6, "Al": 24.7, "Sn": 30.4}}, "ground_state": {"method": "r²SCAN", "program": "our DFT code", "energy_above_hull_meV_per_atom": 32, "magnetic_order": "none"}, "run_times": {"this_property": ["Our DFT code, r²SCAN single point with Bader charges (16 atoms, 676 k-points): 29 s on 16 vCPUs (AMD EPYC)."]}}